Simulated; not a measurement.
{"material": "amorphous As₁₃Ge₁₀Se₅₃.₁Te₂₃.₉", "family": "chalcogenide glasses", "design": {"Ge": 10, "As": 13, "Sb": 0, "Si": 0, "Ga": 0, "chalcogens": {"Se": 69, "Te": 31}}, "nominal_atomic_percent": {"As": 13, "Ge": 10, "Se": 53.13, "Te": 23.87}, "method": "One small cell of this glass, which a learned potential quenched from the melt. r²SCAN-D3 in the DFT code relaxed the atoms without spin, in a cell whose volume the potential had set, and HSE06 was run on the result. A gap lies between a cell's highest filled and lowest empty levels at Γ. The gap without tail states leaves about four orbitals per hundred atoms out of each band. The formation energy is from the elements' crystals, with no correction. The quench is many orders of magnitude faster than any real melt's, and the glass has no hydrogen or pores, so a deposited film may be denser or lighter. This composition may crystallise or unmix when it is really melted. In tests r²SCAN-D3 lowered the potential's resting cells by 20 to 75 meV/atom, so the potential's structures are approximate.", "check_against_measurements": "None of these values has been checked against measurements.", "atoms_in_the_cell": {"As": 10, "Ge": 8, "Se": 42, "Te": 19}, "shows_crystalline_order": false, "formation_energy_ev_per_atom": -0.029, "r2scan_gap_ev": 0.967, "r2scan_gap_without_tail_states_ev": 1.39, "hse06_gap_ev": 1.366, "hse06_gap_without_tail_states_ev": 1.872, "relaxation": {"converged": true, "steps": 40, "energy_change_ev": -3.464, "largest_force_left_ev_per_angstrom": 0.039}, "structure_from_the_learned_potential": {"cubic_cell_side_angstrom": 13.72, "positions_angstrom": {"As": [[2.167, 2.796, 4.792], [8.146, 7.07, 6.262], [2.806, 2.69, 12.342], [12.495, 6.54, 10.943], [6.239, 2.092, 5.314], [3.185, 4.352, 8.796], [2.225, 0.272, 10.14], [12.769, 9.744, 9.208], [10.276, 11.657, 2.685], [9.855, 2.405, 4.791]], "Ge": [[5.202, 9.43, 9.666], [4.197, 11.002, 0.462], [12.874, 3.298, 3.057], [11.45, 8.922, 0.509], [3.346, 10.551, 3.911], [13.643, 6.065, 0.907], [8.492, 0.852, 7.871], [5.489, 10.564, 6.764]], "Se": [[11.952, 12.369, 1.067], [6.059, 11.506, 8.897], [7.293, 10.735, 5.228], [7.328, 3.939, 6.539], [0.868, 2.626, 1.599], [7.955, 1.348, 3.774], [0.878, 11.361, 8.919], [13.666, 3.686, 5.281], [6.408, 0.286, 6.903], [3.632, 11.763, 5.92], [6.981, 7.616, 4.204], [11.812, 5.248, 2.179], [8.541, 5.331, 1.682], [0.942, 3.876, 9.545], [3.457, 7.491, 2.164], [9.417, 6.041, 9.003], [1.328, 11.438, 2.998], [11.326, 1.502, 3.089], [7.999, 3.059, 8.624], [2.921, 8.234, 4.336], [3.726, 5.862, 10.62], [5.684, 12.169, 12.7], [13.682, 8.428, 1.175], [5.279, 10.764, 2.56], [10.283, 6.406, 5.309], [3.139, 9.905, 10.741], [0.09, 5.182, 12.422], [10.046, 9.268, 2.404], [6.747, 8.339, 11.099], [4.878, 8.398, 7.539], [7.933, 7.07, 0.298], [2.723, 1.538, 6.785], [13.594, 12.325, 7.015], [13.437, 8.388, 7.333], [10.027, 8.284, 9.261], [8.338, 12.567, 1.51], [1.052, 1.046, 12.074], [2.308, 5.9, 7.132], [4.096, 1.761, 10.51], [11.528, 10.961, 12.962], [0.117, 8.514, 10.991], [10.431, 0.766, 6.495]], "Te": [[6.27, 3.122, 0.317], [4.108, 1.496, 0.597], [0.598, 1.646, 8.277], [8.903, 9.53, 6.967], [2.137, 5.062, 1.873], [8.983, 12.92, 9.877], [2.018, 12.404, 0.746], [10.409, 7.099, 12.7], [11.222, 5.14, 7.312], [11.482, 0.001, 10.762], [6.271, 5.94, 10.278], [6.571, 5.247, 3.383], [9.719, 3.49, 12.246], [7.714, 1.615, 12.19], [7.802, 10.916, 13.354], [13.18, 10.215, 5.579], [11.365, 2.687, 10.171], [3.532, 8.767, 13.031], [3.764, 4.864, 5.328]]}}, "structure_relaxed_by_dft": {"cubic_cell_side_angstrom": 13.72, "positions_angstrom": {"As": [[2.43, 3.731, 4.699], [8.264, 7.717, 6.209], [2.769, 2.052, 12.02], [12.331, 5.878, 10.903], [6.483, 2.448, 5.726], [3.127, 4.522, 9.046], [2.871, 13.604, 9.31], [12.569, 9.454, 9.058], [10.197, 11.16, 2.323], [10.076, 2.683, 5.007]], "Ge": [[5.016, 9.502, 9.607], [4.0, 10.824, 0.39], [13.009, 3.303, 3.068], [11.297, 8.512, 13.716], [2.98, 11.0, 3.848], [13.659, 6.016, 0.934], [8.741, 1.09, 8.186], [5.388, 10.843, 6.748]], "Se": [[11.992, 11.649, 0.723], [5.736, 11.707, 8.96], [7.095, 11.21, 5.134], [7.907, 4.114, 6.866], [1.004, 2.695, 1.656], [8.054, 1.834, 3.997], [1.17, 11.421, 8.908], [0.139, 4.031, 5.24], [6.571, 0.665, 7.301], [3.389, 11.891, 5.991], [6.778, 8.11, 4.336], [11.81, 5.137, 2.143], [8.281, 5.479, 1.992], [1.024, 3.48, 9.676], [3.472, 7.743, 2.259], [9.791, 6.454, 8.898], [1.494, 12.725, 3.102], [11.519, 1.493, 3.424], [8.284, 3.266, 9.059], [1.89, 8.908, 3.736], [3.595, 5.485, 11.244], [5.599, 11.84, 12.657], [13.451, 8.362, 0.966], [4.95, 11.013, 2.558], [10.238, 6.97, 4.984], [2.982, 9.608, 10.751], [0.267, 5.084, 12.469], [9.693, 8.878, 1.757], [6.662, 8.286, 10.873], [5.081, 8.573, 7.4], [6.877, 5.412, 0.105], [3.109, 2.144, 6.546], [13.422, 12.321, 7.3], [13.544, 8.571, 7.004], [10.226, 8.809, 9.198], [8.204, 12.121, 1.434], [1.57, 0.008, 11.294], [2.142, 6.331, 7.802], [4.416, 1.694, 10.346], [11.341, 10.559, 12.486], [13.655, 7.866, 10.522], [10.562, 1.012, 6.685]], "Te": [[6.254, 2.903, 0.275], [3.883, 1.016, 0.512], [1.092, 1.556, 7.886], [8.885, 10.253, 6.7], [2.238, 5.211, 1.906], [9.327, 12.98, 9.935], [1.912, 12.626, 0.592], [10.308, 6.469, 12.52], [11.244, 5.701, 7.002], [11.976, 13.655, 10.319], [5.972, 5.888, 10.359], [6.633, 5.59, 3.919], [9.943, 1.197, 13.609], [7.65, 1.456, 12.096], [7.404, 10.26, 13.494], [13.345, 10.516, 5.418], [11.784, 2.213, 11.919], [3.263, 8.509, 13.246], [3.503, 5.903, 5.726]]}}, "run_times": ["a learned potential's quench at 0.5 K/ps in LAMMPS, 4 melts to a run, 4 runs (399 to 401 atoms): 5,979 to 6,722 s each on 4 vCPUs (AMD EPYC).", "a learned potential's quench of 6 small cells in LAMMPS (79 atoms): 229 s on 4 vCPUs (AMD EPYC).", "r²SCAN-D3 relaxation, 6 runs (79 to 82 atoms): 330 to 1,426 s each on 16 vCPUs (AMD EPYC, Intel Xeon).", "r²SCAN-D3 single point, 6 runs (79 to 82 atoms): 12 to 28 s each on 16 vCPUs (AMD EPYC, Intel Xeon).", "HSE06 single point, 6 runs (79 to 82 atoms): 35 to 111 s each on 16 vCPUs (AMD EPYC, Intel Xeon)."]}